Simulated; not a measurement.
{"formula": "InHf3F15", "space_group": "R-3c", "property": "infrared spectrum", "method": {"name": "r²SCAN, from the harmonic vibrations at Γ and the Born charges", "program": "dft", "known_error": "In our tests of r²SCAN on 200 measured infrared and Raman lines of 41 crystals, half of the frequencies were within 1.6% and nine in ten within 7%, soft ones worst, but no intensity was compared with a measurement."}, "notes": ["By symmetry, the optical modes are 8A1g + 19Eg, seen in Raman spectra alone; 10A2u + 18Eu, seen in infrared spectra alone; and 8A1u + 11A2g, seen in neither.", "Only a few kinds of bond are examined in naming a mode's motion, so it may also stretch others.", "The lines are at their harmonic, transverse frequencies. Stability away from Γ wasn't calculated. Intensities are areas, averaged over directions and for a mole of the formula as it's written. A relative one has the largest as 100, and is null where symmetry forbids the line. Brackets give the direction of the field that is absorbed. Only the main shares of the kinetic energy are given.", "The values leave out spin–orbit coupling.", "The remaining notes are on the crystal's structure and ground state.", "The gap of a halide in r²SCAN is typically 25 to 35% too narrow, by our tests."], "caution": "Some of these results are doubtful; see the notes after them.", "structure": {"cell": {"a": 12.065, "c": 11.078}, "sites": [["In", "6a", 0, 0, 0.25], ["Hf", "18e", 0.4302, 0, 0.25], ["F", "18e", 0.7125, 0, 0.25], ["F", "36f", 0.0505, 0.4746, 0.6239], ["F", "36f", 0.0764, 0.1594, 0.1382]], "relaxed_in": "r²SCAN", "starting_structure": "a guess, made by putting other elements into another crystal's structure, and relaxing or resizing it with learned potentials"}, "values": {"infrared_active_lines": 28, "strongest_line_cm-1": 214, "its_intensity_km_per_mol": 1583, "total_intensity_km_per_mol": 6832, "highest_polar_longitudinal_frequency_cm-1": 615, "lines": [{"frequency_cm-1": 57, "symmetry": "A2g", "relative_intensity": null, "raman_active": false, "kinetic_energy": "Hf 42%, In 31%, F 27%"}, {"frequency_cm-1": 61, "symmetry": "Eg", "relative_intensity": null, "raman_active": true, "kinetic_energy": "Hf 43%, F 42%"}, {"frequency_cm-1": 69, "symmetry": "A2u (∥ c)", "relative_intensity": 0, "raman_active": false, "kinetic_energy": "Hf 43%, F 37%, In 20%"}, {"frequency_cm-1": 72, "symmetry": "Eu (⊥ c)", "relative_intensity": 0, "raman_active": false, "kinetic_energy": "F 92%"}, {"frequency_cm-1": 75, "symmetry": "Eg", "relative_intensity": null, "raman_active": true, "kinetic_energy": "F 79%, Hf 20%"}, {"frequency_cm-1": 93, "symmetry": "A1g", "relative_intensity": null, "raman_active": true, "kinetic_energy": "Hf 64%, F 36%"}, {"frequency_cm-1": 104, "symmetry": "Eg", "relative_intensity": null, "raman_active": true, "kinetic_energy": "Hf 52%, In 25%, F 23%"}, {"frequency_cm-1": 106, "symmetry": "A1g", "relative_intensity": null, "raman_active": true, "kinetic_energy": "F 87%"}, {"frequency_cm-1": 116, "symmetry": "A1u", "relative_intensity": null, "raman_active": false, "kinetic_energy": "F 77%, Hf 23%"}, {"frequency_cm-1": 118, "symmetry": "Eg", "relative_intensity": null, "raman_active": true, "kinetic_energy": "F 78%, Hf 17%"}, {"frequency_cm-1": 121, "symmetry": "Eu (⊥ c)", "relative_intensity": 0, "raman_active": false, "kinetic_energy": "Hf 47%, In 26%, F 26%"}, {"frequency_cm-1": 132, "symmetry": "A2u (∥ c)", "relative_intensity": 2, "raman_active": false, "kinetic_energy": "F 71%, Hf 28%"}, {"frequency_cm-1": 143, "symmetry": "A2g", "relative_intensity": null, "raman_active": false, "kinetic_energy": "F 67%, Hf 31%"}, {"frequency_cm-1": 148, "symmetry": "Eu (⊥ c)", "relative_intensity": 7, "raman_active": false, "kinetic_energy": "F 66%, Hf 28%"}, {"frequency_cm-1": 168, "symmetry": "A2g", "relative_intensity": null, "raman_active": false, "kinetic_energy": "Hf 70%, In 19%"}, {"frequency_cm-1": 180, "symmetry": "A2u (∥ c)", "relative_intensity": 5, "raman_active": false, "kinetic_energy": "Hf 35%, F 35%, In 30%"}, {"frequency_cm-1": 184, "symmetry": "Eg", "relative_intensity": null, "raman_active": true, "kinetic_energy": "F 75%, Hf 16%"}, {"frequency_cm-1": 188, "symmetry": "Eu (⊥ c)", "relative_intensity": 0, "raman_active": false, "kinetic_energy": "F 50%, Hf 43%"}, {"frequency_cm-1": 198, "symmetry": "A2g", "relative_intensity": null, "raman_active": false, "kinetic_energy": "F 68%, Hf 20%"}, {"frequency_cm-1": 200, "symmetry": "Eg", "relative_intensity": null, "raman_active": true, "kinetic_energy": "F 67%, Hf 21%"}, {"frequency_cm-1": 203, "symmetry": "Eu (⊥ c)", "relative_intensity": 6, "raman_active": false, "kinetic_energy": "F 88%"}, {"frequency_cm-1": 205, "symmetry": "A2g", "relative_intensity": null, "raman_active": false, "kinetic_energy": "F 94%"}, {"frequency_cm-1": 209, "symmetry": "Eg", "relative_intensity": null, "raman_active": true, "kinetic_energy": "F 58%, Hf 42%"}, {"frequency_cm-1": 211, "symmetry": "A2u (∥ c)", "relative_intensity": 0, "raman_active": false, "kinetic_energy": "F 94%"}, {"frequency_cm-1": 211, "symmetry": "A1u", "relative_intensity": null, "raman_active": false, "kinetic_energy": "F 99%"}, {"frequency_cm-1": 214, "symmetry": "A1g", "relative_intensity": null, "raman_active": true, "kinetic_energy": "F 82%, Hf 18%"}, {"frequency_cm-1": 214, "symmetry": "Eu (⊥ c)", "relative_intensity": 100, "raman_active": false, "kinetic_energy": "F 69%, Hf 31%"}, {"frequency_cm-1": 221, "symmetry": "A1u", "relative_intensity": null, "raman_active": false, "kinetic_energy": "F 83%, Hf 17%"}, {"frequency_cm-1": 226, "symmetry": "Eu (⊥ c)", "relative_intensity": 9, "raman_active": false, "kinetic_energy": "F 77%, Hf 20%"}, {"frequency_cm-1": 235, "symmetry": "A2g", "relative_intensity": null, "raman_active": false, "kinetic_energy": "F 82%, In 16%"}, {"frequency_cm-1": 239, "symmetry": "A2u (∥ c)", "relative_intensity": 58, "raman_active": false, "kinetic_energy": "F 72%, In 16%"}, {"frequency_cm-1": 243, "symmetry": "Eg", "relative_intensity": null, "raman_active": true, "kinetic_energy": "F 79%"}, {"frequency_cm-1": 246, "symmetry": "Eu (⊥ c)", "relative_intensity": 0, "raman_active": false, "kinetic_energy": "F 62%, Hf 20%, In 18%"}, {"frequency_cm-1": 249, "symmetry": "A1g", "relative_intensity": null, "raman_active": true, "kinetic_energy": "F 98%"}, {"frequency_cm-1": 253, "symmetry": "Eg", "relative_intensity": null, "raman_active": true, "kinetic_energy": "F 70%, Hf 21%"}, {"frequency_cm-1": 261, "symmetry": "Eu (⊥ c)", "relative_intensity": 5, "raman_active": false, "kinetic_energy": "F 89%"}, {"frequency_cm-1": 263, "symmetry": "A2u (∥ c)", "relative_intensity": 0, "raman_active": false, "kinetic_energy": "F 93%"}, {"frequency_cm-1": 269, "symmetry": "Eg", "relative_intensity": null, "raman_active": true, "kinetic_energy": "F 78%, Hf 22%"}, {"frequency_cm-1": 278, "symmetry": "Eu (⊥ c)", "relative_intensity": 4, "raman_active": false, "kinetic_energy": "F 89%"}, {"frequency_cm-1": 282, "symmetry": "A1u", "relative_intensity": null, "raman_active": false, "kinetic_energy": "Hf 58%, F 42%"}, {"frequency_cm-1": 294, "symmetry": "Eg", "relative_intensity": null, "raman_active": true, "kinetic_energy": "F 94%"}, {"frequency_cm-1": 306, "symmetry": "A2g", "relative_intensity": null, "raman_active": false, "kinetic_energy": "F 93%"}, {"frequency_cm-1": 316, "symmetry": "A2u (∥ c)", "relative_intensity": 4, "raman_active": false, "kinetic_energy": "F 79%"}, {"frequency_cm-1": 317, "symmetry": "Eu (⊥ c)", "relative_intensity": 1, "raman_active": false, "kinetic_energy": "F 75%, Hf 21%"}, {"frequency_cm-1": 321, "symmetry": "A1u", "relative_intensity": null, "raman_active": false, "kinetic_energy": "F 100%"}, {"frequency_cm-1": 328, "symmetry": "Eu (⊥ c)", "relative_intensity": 0, "raman_active": false, "kinetic_energy": "F 99%"}, {"frequency_cm-1": 330, "symmetry": "A1g", "relative_intensity": null, "raman_active": true, "kinetic_energy": "F 100%"}, {"frequency_cm-1": 337, "symmetry": "Eg", "relative_intensity": null, "raman_active": true, "kinetic_energy": "F 94%"}, {"frequency_cm-1": 349, "symmetry": "Eg", "relative_intensity": null, "raman_active": true, "kinetic_energy": "F 90%"}, {"frequency_cm-1": 358, "symmetry": "A2g", "relative_intensity": null, "raman_active": false, "kinetic_energy": "F 69%, Hf 23%"}, {"frequency_cm-1": 369, "symmetry": "Eg", "relative_intensity": null, "raman_active": true, "kinetic_energy": "F 86%"}, {"frequency_cm-1": 374, "symmetry": "Eu (⊥ c)", "relative_intensity": 0, "raman_active": false, "kinetic_energy": "F 99%"}, {"frequency_cm-1": 386, "symmetry": "A1u", "relative_intensity": null, "raman_active": false, "kinetic_energy": "F 100%"}, {"frequency_cm-1": 394, "symmetry": "A1g", "relative_intensity": null, "raman_active": true, "kinetic_energy": "F 100%"}, {"frequency_cm-1": 395, "symmetry": "Eg", "relative_intensity": null, "raman_active": true, "kinetic_energy": "F 99%", "motion": "stretches Hf–F"}, {"frequency_cm-1": 428, "symmetry": "Eu (⊥ c)", "relative_intensity": 6, "raman_active": false, "kinetic_energy": "F 100%", "motion": "stretches Hf–F"}, {"frequency_cm-1": 439, "symmetry": "Eg", "relative_intensity": null, "raman_active": true, "kinetic_energy": "F 100%", "motion": "stretches Hf–F"}, {"frequency_cm-1": 444, "symmetry": "A2g", "relative_intensity": null, "raman_active": false, "kinetic_energy": "F 99%", "motion": "stretches Hf–F"}, {"frequency_cm-1": 449, "symmetry": "Eu (⊥ c)", "relative_intensity": 0, "raman_active": false, "kinetic_energy": "F 99%", "motion": "stretches Hf–F"}, {"frequency_cm-1": 450, "symmetry": "A1g", "relative_intensity": null, "raman_active": true, "kinetic_energy": "F 97%", "motion": "stretches Hf–F"}, {"frequency_cm-1": 452, "symmetry": "Eg", "relative_intensity": null, "raman_active": true, "kinetic_energy": "F 97%", "motion": "stretches Hf–F"}, {"frequency_cm-1": 461, "symmetry": "A2u (∥ c)", "relative_intensity": 38, "raman_active": false, "kinetic_energy": "F 97%", "motion": "stretches Hf–F"}, {"frequency_cm-1": 466, "symmetry": "A2u (∥ c)", "relative_intensity": 6, "raman_active": false, "kinetic_energy": "F 99%", "motion": "stretches Hf–F"}, {"frequency_cm-1": 469, "symmetry": "Eu (⊥ c)", "relative_intensity": 56, "raman_active": false, "kinetic_energy": "F 97%", "motion": "stretches Hf–F"}, {"frequency_cm-1": 481, "symmetry": "A2g", "relative_intensity": null, "raman_active": false, "kinetic_energy": "F 98%", "motion": "stretches Hf–F"}, {"frequency_cm-1": 493, "symmetry": "Eg", "relative_intensity": null, "raman_active": true, "kinetic_energy": "F 93%", "motion": "stretches In–F and Hf–F"}, {"frequency_cm-1": 495, "symmetry": "Eu (⊥ c)", "relative_intensity": 91, "raman_active": false, "kinetic_energy": "F 93%", "motion": "stretches In–F and Hf–F"}, {"frequency_cm-1": 503, "symmetry": "A2u (∥ c)", "relative_intensity": 31, "raman_active": false, "kinetic_energy": "F 93%", "motion": "stretches In–F and Hf–F"}, {"frequency_cm-1": 505, "symmetry": "A2g", "relative_intensity": null, "raman_active": false, "kinetic_energy": "F 93%", "motion": "stretches In–F and Hf–F"}, {"frequency_cm-1": 534, "symmetry": "A1u", "relative_intensity": null, "raman_active": false, "kinetic_energy": "F 100%", "motion": "stretches Hf–F"}, {"frequency_cm-1": 591, "symmetry": "A1g", "relative_intensity": null, "raman_active": true, "kinetic_energy": "F 100%", "motion": "stretches Hf–F and In–F"}, {"frequency_cm-1": 611, "symmetry": "Eu (⊥ c)", "relative_intensity": 0, "raman_active": false, "kinetic_energy": "F 100%", "motion": "stretches Hf–F"}, {"frequency_cm-1": 635, "symmetry": "A1u", "relative_intensity": null, "raman_active": false, "kinetic_energy": "F 100%", "motion": "stretches Hf–F"}, {"frequency_cm-1": 644, "symmetry": "Eg", "relative_intensity": null, "raman_active": true, "kinetic_energy": "F 99%", "motion": "stretches Hf–F"}]}, "ground_state": {"method": "r²SCAN", "program": "dft", "energy_above_hull_meV_per_atom": 0, "magnetic_order": "none"}, "notes_on_the_results": {"notes": ["The second strongest line, at 495 cm⁻¹, is 91% as strong as the strongest, so a small error could make them change places.", "The Born charges, as means over directions and each element's atoms, are 3.45 for In, 5.17 for Hf and −1.26 for F. A line's dipole needn't follow from the mean Born charges, since their principal values run from −2.59 to −0.63 for F."]}, "run_times": {"this_property": ["r²SCAN DFPT Γ-point phonons, permittivity and Born charges with their ground state (38 atoms, 3×3×3 k-mesh, further k-points of its own for the field's response): 3.4 min on 16 vCPUs (Intel Xeon)."]}}